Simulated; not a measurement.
{"material": "amorphous Al₅₈Si₄₂ oxynitride with 24% N", "family": "silicate, aluminate and oxynitride glasses", "design": {"Al": 58, "Mg": 0, "Sr": 0, "La": 0, "Y": 0, "Sc": 0, "Ta": 0, "Ti": 0, "nitrogen": 24}, "nominal_atomic_percent": {"Al": 22.95, "Si": 16.62, "O": 45.92, "N": 14.5}, "method": "One small cell of this glass, which a learned potential quenched from the melt. r²SCAN in the DFT code relaxed the atoms without spin, in a cell whose volume the potential had set, and HSE06 was run on the result. A gap lies between a cell's highest filled and lowest empty levels at Γ, so tail and defect states count. The formation energy is from the elements' crystals and O₂ and N₂ molecules, with no correction. The quench is many orders of magnitude faster than any real melt's, and the glass has no hydrogen or pores, so a deposited film may be denser or lighter. This composition may crystallise, unmix or lose nitrogen when it is really melted.", "check_against_measurements": "None of these values has been checked against measurements.", "atoms_in_the_cell": {"Al": 18, "N": 12, "O": 37, "Si": 14}, "shows_crystalline_order": false, "formation_energy_ev_per_atom": -2.487, "r2scan_gap_ev": 3.48, "hse06_gap_ev": 4.405, "relaxation": {"converged": true, "steps": 6, "energy_change_ev": -0.077, "largest_force_left_ev_per_angstrom": 0.026}, "structure_from_the_learned_potential": {"cubic_cell_side_angstrom": 9.946, "positions_angstrom": {"Al": [[0.88, 9.463, 7.886], [2.228, 6.658, 9.071], [6.953, 8.558, 4.457], [4.972, 7.066, 1.055], [3.963, 3.635, 1.514], [8.46, 3.341, 0.316], [7.487, 6.359, 9.254], [6.67, 1.464, 2.504], [8.282, 0.591, 9.761], [1.07, 9.266, 5.105], [6.251, 3.785, 3.603], [9.814, 1.811, 7.62], [1.717, 6.999, 2.404], [8.382, 8.66, 6.833], [3.118, 8.976, 0.265], [1.44, 2.179, 0.454], [4.016, 2.165, 8.682], [7.179, 1.488, 5.839]], "N": [[2.297, 3.808, 2.416], [1.157, 0.667, 6.425], [9.304, 5.424, 5.481], [0.194, 8.15, 6.337], [1.05, 3.36, 6.696], [3.331, 6.731, 3.381], [1.169, 1.333, 2.057], [9.029, 9.29, 1.108], [1.138, 5.924, 7.737], [7.981, 7.431, 3.362], [0.263, 5.855, 2.722], [5.936, 6.075, 8.265]], "O": [[4.18, 0.391, 9.111], [1.81, 5.972, 0.781], [6.914, 9.652, 2.687], [5.227, 8.625, 4.321], [5.21, 8.571, 7.542], [3.808, 7.396, 9.727], [4.941, 4.691, 4.188], [6.008, 1.14, 7.15], [7.802, 1.952, 1.246], [5.276, 3.373, 8.834], [8.674, 2.226, 8.928], [3.376, 2.325, 7.087], [7.027, 7.545, 6.085], [3.13, 2.696, 0.187], [2.66, 9.105, 4.34], [1.847, 8.479, 8.945], [0.12, 9.396, 3.656], [8.636, 2.553, 6.225], [2.49, 2.081, 4.54], [7.755, 9.798, 5.532], [4.251, 8.639, 1.867], [7.905, 4.914, 0.083], [6.73, 2.14, 4.224], [6.721, 9.842, 9.386], [8.604, 7.021, 7.993], [2.678, 4.986, 5.546], [0.304, 3.652, 0.686], [1.696, 8.633, 1.622], [4.702, 5.187, 0.696], [1.088, 1.214, 8.975], [3.318, 5.071, 8.28], [9.027, 9.877, 8.058], [0.178, 3.103, 4.063], [7.73, 4.674, 3.413], [6.792, 7.435, 0.836], [4.536, 6.586, 5.956], [5.406, 2.834, 2.235]], "Si": [[2.118, 4.759, 7.056], [9.813, 6.538, 6.819], [9.683, 3.709, 5.526], [5.607, 0.003, 8.253], [1.532, 2.514, 3.284], [3.864, 8.39, 3.552], [0.452, 9.715, 2.109], [1.057, 4.76, 1.684], [3.867, 5.751, 4.713], [2.134, 2.014, 6.135], [7.787, 8.403, 1.937], [8.772, 5.914, 3.703], [5.673, 7.133, 6.943], [4.893, 4.92, 8.932]]}}, "structure_relaxed_by_dft": {"cubic_cell_side_angstrom": 9.946, "positions_angstrom": {"Al": [[0.873, 9.457, 7.879], [2.229, 6.654, 9.072], [6.943, 8.563, 4.46], [4.993, 7.076, 1.026], [3.955, 3.648, 1.525], [8.434, 3.335, 0.305], [7.499, 6.35, 9.256], [6.685, 1.463, 2.506], [8.29, 0.581, 9.754], [1.081, 9.267, 5.092], [6.234, 3.788, 3.597], [9.827, 1.832, 7.624], [1.713, 7.003, 2.399], [8.401, 8.668, 6.811], [3.113, 8.963, 0.265], [1.437, 2.193, 0.469], [4.02, 2.175, 8.681], [7.182, 1.488, 5.835]], "N": [[2.28, 3.805, 2.403], [1.135, 0.674, 6.419], [9.312, 5.425, 5.484], [0.203, 8.136, 6.323], [1.064, 3.342, 6.71], [3.293, 6.768, 3.42], [1.164, 1.332, 2.071], [9.029, 9.29, 1.115], [1.139, 5.916, 7.747], [7.962, 7.427, 3.374], [0.241, 5.863, 2.711], [5.936, 6.086, 8.276]], "O": [[4.188, 0.409, 9.125], [1.812, 5.96, 0.786], [6.892, 9.647, 2.685], [5.221, 8.63, 4.35], [5.181, 8.577, 7.541], [3.799, 7.392, 9.728], [4.909, 4.699, 4.136], [6.024, 1.138, 7.16], [7.811, 1.944, 1.251], [5.302, 3.363, 8.826], [8.663, 2.219, 8.921], [3.391, 2.298, 7.082], [7.03, 7.567, 6.107], [3.131, 2.713, 0.183], [2.676, 9.178, 4.321], [1.853, 8.475, 8.932], [0.134, 9.322, 3.637], [8.638, 2.558, 6.228], [2.503, 2.086, 4.544], [7.775, 9.809, 5.513], [4.261, 8.633, 1.863], [7.882, 4.914, 0.108], [6.721, 2.148, 4.226], [6.723, 9.831, 9.383], [8.618, 7.021, 8.005], [2.679, 4.98, 5.551], [0.285, 3.654, 0.678], [1.713, 8.644, 1.611], [4.713, 5.184, 0.687], [1.088, 1.224, 8.985], [3.332, 5.035, 8.27], [9.026, 9.864, 8.057], [0.185, 3.106, 4.078], [7.714, 4.672, 3.415], [6.804, 7.435, 0.843], [4.558, 6.567, 5.945], [5.406, 2.828, 2.224]], "Si": [[2.119, 4.751, 7.055], [9.809, 6.534, 6.829], [9.689, 3.713, 5.539], [5.603, 0.006, 8.255], [1.539, 2.517, 3.296], [3.866, 8.415, 3.56], [0.454, 9.704, 2.114], [1.035, 4.76, 1.674], [3.852, 5.754, 4.711], [2.142, 1.999, 6.133], [7.788, 8.41, 1.951], [8.752, 5.907, 3.707], [5.668, 7.145, 6.945], [4.91, 4.907, 8.921]]}}, "run_times": ["a learned potential's quench at 7 K/ps in LAMMPS, 4 melts to a run, 4 runs (399 to 402 atoms): 3,835 to 3,866 s each on 4 vCPUs (AMD EPYC).", "a learned potential's quench of 6 small cells in LAMMPS (81 atoms): 208 s on 4 vCPUs (Intel Xeon).", "r²SCAN relaxation, 6 runs (78 to 81 atoms): 27 to 40 s each on 16 vCPUs (AMD EPYC, Intel Xeon).", "r²SCAN single point, 6 runs (78 to 81 atoms): 5 to 10 s each on 16 vCPUs (AMD EPYC).", "HSE06 single point, 6 runs (78 to 81 atoms): 10 to 21 s each on 16 vCPUs (AMD EPYC, Intel Xeon)."]}